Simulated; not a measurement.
{"formula": "Y6CoS4", "space_group": "Cmcm", "property": "orbital make-up of the electronic states", "method": {"name": "r²SCAN, with Löwdin's projections of the states", "program": "our DFT code", "known_error": "In our tests on 61 crystals, our DFT code and VASP agreed within 0.05 eV on a centre and 1 point on a share nine times in ten, but another choice of orbitals often changes a share by 10 to 60% of itself, and typically moves a centre by 0.1 eV, or by 0.3 for an early metal's d and 0.7 for a metal's p."}, "notes": ["Our DFT code projects the states on free atoms' orbitals, made orthogonal by Löwdin's method, and our own script averages over energy, so counts and shares are approximate.", "A shell's centre is the mean energy of the middle 80% of its filled states, over all its element's atoms, and its marks are the means around their 10% and 90% points. Its count includes its share of the bonds, so a formally empty shell has one too.", "Energies are from the Fermi level, and states are counted down to −12 eV, or −17 for Y 4d and S 3p. A shell may have gaps between its marks, so its centre is a mean and needn't be a level. Weight in a distant band can pull a mark far out, and the centre too.", "Densities of states are of both spins, and are converged to about 5%, except beside narrow peaks and in dips. Those at the Fermi level are averaged over about 0.1 eV, so beside a steep edge they take in its tail.", "The rest of the states lies in shells that aren't named, such as most elements' outer s, or in no orbital, as between the atoms. Most metals' empty p shells aren't projected on, so their neighbours' counts and shares take in part of that weight.", "The d shell of Y is wide enough to take in part of the neighbours' states, so its weight in the filled states and at the Fermi level can be too high.", "The remaining notes are on the crystal's structure and ground state.", "r²SCAN can give a metal moments that are too large, or that the real one lacks, and can choose the wrong order."], "caution": "The crystal's structure or ground state is in some doubt; see the notes after the results.", "structure": {"cell": {"a": 3.84, "b": 12.886, "c": 20.125}, "sites": [["Y", "4a", 0, 0, 0], ["Y", "4c", 0, 0.1719, 0.25], ["Y", "8f", 0, 0.2723, 0.5898], ["Y", "8f", 0, 0.4433, 0.1668], ["Co", "4c", 0, 0.8333, 0.25], ["S", "8f", 0, 0.0859, 0.1232], ["S", "8f", 0, 0.3598, 0.0384]], "relaxed_in": "r²SCAN", "starting_structure": "a guess, made by putting other elements into another crystal's structure, and relaxing or resizing it with learned potentials"}, "values": {"filled_shells": {"Y 4d": {"electrons_per_atom": 2.1, "centre_eV": -2.89, "lower_mark_eV": null, "upper_mark_eV": -0.4}, "Co 3d": {"electrons_per_atom": 7.7, "centre_eV": -2.07, "lower_mark_eV": -3.0, "upper_mark_eV": -1.0}, "S 3p": {"electrons_per_atom": 4.6, "centre_eV": -5.35, "lower_mark_eV": -6.4, "upper_mark_eV": -4.4}}, "states_at_the_fermi_level_per_eV_per_atom": 0.42, "mean_states_per_eV_per_atom_in_ranges_from_the_fermi_level": {"−1.5 to 0 eV": 0.61, "−0.3 to 0 eV": 0.35, "0 to 0.3 eV": 0.54, "0 to 1.5 eV": 0.64}, "shares_at_the_fermi_level_percent": {"Y 4d": 74, "Co 3d": 9, "S 3p": 6, "the rest": 12}, "states_at_the_fermi_level_per_eV_per_atom_of_its_element": {"Y 4d": 0.56, "Co 3d": 0.41, "S 3p": 0.066}}, "ground_state": {"method": "r²SCAN", "program": "our DFT code", "energy_above_hull_meV_per_atom": 0, "magnetic_order": "ferromagnetic", "kind_of_order_is_decided_in_this_method": false}, "notes_on_the_results": {"notes": ["Part of Y 4d lies far down, among the s bands, which pull its lower mark down to −9.1 eV, so that isn't given as a value.", "Within 1.5 eV of the Fermi level the density of states, per eV and atom and averaged over about 0.1 eV, is highest (1.01) at −1.15 eV. It stays above half of that from −1.68 to −0.53 eV, which reaches beyond those 1.5 eV. Within 1.5 eV of the Fermi level it is lowest (0.33) at −0.25 eV.", "The remaining notes are on the crystal's structure and ground state.", "The magnetic order is undecided, since the lowest states are too close to rank with confidence."]}, "run_times": {"this_property": ["Our DFT code, r²SCAN single point with density of states, 2 runs (22 atoms, 1,296-point k-mesh for the density of states, spin-polarised): 5.4 min (300 k-points) and 5.7 min (675 k-points) on 16 vCPUs (AMD EPYC)."]}}